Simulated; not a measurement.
{"material": "Pnnm Pd₂B(110) on P3₁21 Te(10-10)", "family": "metals on semiconductors and insulators", "design": {"substrate": "Te", "film": "Pd2B", "fit": 1}, "method": "One abrupt interface between two stoichiometric slabs in vacuum, at 0 K, with the film strained to the substrate. Indices are on the axes of each space group's standard setting. Each crystal was relaxed beforehand in r²SCAN+rVV10 in VASP. The learned potential PET-MAD ranked its faces and endings, and with D3 chose the arrangement, and but for magnetic metals and some other magnets set the film's thinning and inner displacements and each slab's far face, which DFT holds as they are. r²SCAN+rVV10 in our DFT code (PAW, 480 eV, dipole correction) relaxed up to 6 Å on each side of the interface, and the same atoms of each slab alone, for up to three pairs of endings. The values are those of the pair with the highest work of separation less the cost of its two cuts, which is the potential's less what the bare slabs gain in DFT. Band edges are those of the unstrained bulk crystals in HSE06, plus any spin–orbit shift from r²SCAN in VASP, lined up by the atoms' potentials in each slab's middle, and followed to the interface along any field there.", "check_against_measurements": {"summary": "The barriers were compared with published measurements on 249 pairs, whatever face was measured and with a pair's two barriers related by its measured gap, and were 0.45 eV off for electrons and 0.53 for holes (root mean square), with the largest misses on wide gaps. Their differences between two substrates under one metal beat predicting none, though for electrons only narrowly without the gaps of over 5 eV, but those between two metals on one substrate didn't: they were 0.44 eV off against 0.38, though 70% of those measured at 0.2 eV or more had the right sign. The works were compared with those of 62 pairs, mostly from liquid drops on ceramics or glass and then raised by 28% (the median by which the solid metals' calculated surface energies exceed their liquids' measured surface tensions), and were 0.76 J/m² too high on average, most of all on nitrides, SiC and diamond, and their differences were worse than predicting none (1.04 against 0.54 J/m²). The dipole is unchecked. Where two metals' barriers were calculated to differ by 0.65 eV or more, the measured difference was typically a third of that, so a ranking of metals is the calculation's, and may not hold in real contacts. The 25 electron barriers that were calculated at 0.6 eV or less, with 1.5 eV or more for holes, were 0.5 eV too low on average. About a fifth of the library was added after this comparison: most of its magnets, ordered alloys and semimetals, every crystal of over 24 atoms, and those with Pr, Nd or a noble gas. Eleven electron barriers with those metals, seven of them Cr's, were then 0.77 eV off, or 0.43 without Cr on BN, which was 2.2 eV too low. Three more were stopped unfinished.", "properties": {"electron barrier": {"bar": "missed, with an error in a change of substrate of 0.63 eV, against a bar of 0.40 and 1.31 for predicting no change", "least_change_taken_as_resolved": "0.65 eV"}, "hole barrier": {"bar": "missed, with an error in a change of substrate of 0.80 eV, against a bar of 0.40 and 1.71 for predicting no change", "least_change_taken_as_resolved": "0.8 eV"}}, "failed": {"a barrier's change between two metals on one substrate": "an error of 0.44 eV, against a bar of 0.40 and 0.38 for predicting no change", "work of separation": "an error in a change of 1.04 J/m², against a bar of 0.45 and 0.54 for predicting no change"}}, "known_limit": "Against measurements of liquid metals on crystals with a gap, this method's works of separation did worse than predicting no change. They are those of ideal, clean faces, and can be many times the measured ones, above all on diamond, SiC and nitrides.", "warnings": ["Nothing tests how far the two crystals would react in time, or whether this interface could be grown. Other faces, endings or oxygen contents can give very different values."], "caution": "Some of these results are doubtful; see the notes after them.", "substrate": {"formula": "Te", "space_group": "P3_121", "lattice_lengths_A": [4.467, 4.467, 5.95], "face": "(10-10)", "cells_in_the_ending": 1, "outer_planes_before_relaxing": "Te, Te at 1.0 Å, Te at 2.1 Å", "hse06_gap_eV": 0.41, "r2scan_rvv10_gap_without_spin_orbit_coupling_eV": 0.34, "spin_orbit_coupling_included": true, "bare_ionisation_energy_eV": 4.71, "bare_electron_affinity_eV": 4.29}, "film": {"formula": "Pd2B", "space_group": "Pnnm", "lattice_lengths_A": [4.702, 5.133, 3.137], "face": "(110)", "cells_in_the_ending": 1, "outer_planes_before_relaxing": "Pd, Pd at 1.1 Å, B₂ at 1.4 Å, Pd at 1.7 Å", "on_the_relaxed_bare_face": "each element's outermost atom lies at a depth of 0.0 Å for Pd and 1.2 Å for B", "note": "The lattice lengths are the unstrained crystal's, and the bare levels the strained film's.", "bare_work_function_eV": 4.44}, "fit": "7 cells of Pd₂B(110) on 6 of Te(10-10), with [1-1-3] along [0001], in 159.5 Å² and 276 atoms; the film is strained by +2.8% and +1.5% in the plane and −1.3% along its normal", "values": {"electron_barrier_eV": 0.29, "hole_barrier_eV": 0.12, "work_of_separation_J_per_m2": 1.23, "shortest_distance_across_A": 2.48, "interface_dipole_eV": -0.14}, "standard_errors": {}, "definitions": {"electron_barrier_eV": "The substrate's conduction edge less the Fermi level.", "hole_barrier_eV": "The Fermi level less the substrate's valence edge.", "work_of_separation_J_per_m2": "The energy to part the interface into two relaxed slabs, with the film still strained.", "shortest_distance_across_A": "The shortest distance between an atom of the substrate and one of the film.", "interface_dipole_eV": "How far joining raises the film's levels against the substrate's, from where a common vacuum level puts them."}, "search": ["the learned potential PET-MAD, with D3's dispersion, relaxed 32 placings, and has a work of separation of 1.34 J/m² for this one", "Te ends, before relaxing and in one cell of its face, in Te, Te at 1.0 Å, Te at 2.1 Å", "Pd₂B ends, before relaxing and in one cell of its face, in Pd, Pd at 1.1 Å, B₂ at 1.4 Å, Pd at 1.7 Å"], "other_endings": [], "bonding": "shortest distance across 2.48 Å (B–Te, the film's atom first); contacts within 1.17 times their covalent radii and 0.7 Å of both atoms' shortest: B–Te 0.6 per nm² at 2.48 Å, Pd–Te 15.7 per nm² at 2.62–3.16 Å", "structure": {"cell_A": [[0.0, 11.901, 0.0], [-13.4, -5.95, 0.0], [0.0, 0.0, 50.4]], "symbols": "Te Te Te Te Te Te Te Te Te Te Te Te Te Te Te Te Te Te Te Te Te Te Te Te Te Te Te Te Te Te Te Te Te Te Te Te Te Te Te Te Te Te Te Te Te Te Te Te Te Te Te Te Te Te Te Te Te Te Te Te Te Te Te Te Te Te Te Te Te Te Te Te Te Te Te Te Te Te Te Te Te Te Te Te Te Te Te Te Te Te Te Te Te Te Te Te Te Te Te Te Te Te Te Te Te Te Te Te Pd Pd B B Pd Pd Pd Pd B B Pd Pd Pd Pd B B Pd Pd Pd Pd B B Pd Pd Pd Pd B B Pd Pd Pd Pd B B Pd Pd Pd Pd B B Pd Pd Pd Pd B B Pd Pd Pd Pd B B Pd Pd Pd Pd B B Pd Pd Pd Pd B B Pd Pd Pd Pd B B Pd Pd Pd Pd B B Pd Pd Pd Pd B B Pd Pd Pd Pd B B Pd Pd Pd Pd B B Pd Pd Pd Pd B B Pd Pd Pd Pd B B Pd Pd Pd Pd B B Pd Pd Pd Pd B B Pd Pd Pd Pd B B Pd Pd Pd Pd B B Pd Pd Pd Pd B B Pd Pd Pd Pd B B Pd Pd Pd Pd B B Pd Pd Pd Pd B B Pd Pd Pd Pd B B Pd Pd Pd Pd B B Pd Pd", "substrate_atoms": 108, "positions_from_the_learned_potential_A": [[-6.18, -0.11, 7.45], [-7.86, 1.9, 8.36], [-6.12, 3.88, 9.47], [-8.36, -0.01, 11.37], [-5.65, 1.98, 12.38], [-8.34, 3.97, 13.41], [-6.11, 0.0, 15.22], [-7.88, 1.98, 16.25], [-6.11, 3.97, 17.27], [-8.34, 0.0, 19.09], [-5.65, 1.98, 20.12], [-8.34, 3.97, 21.14], [-6.11, 0.0, 22.96], [-7.88, 1.98, 23.98], [-5.98, 3.98, 25.14], [-8.67, 0.18, 26.68], [-5.8, 2.02, 27.87], [-8.22, 3.91, 28.8], [-6.18, 5.84, 7.45], [-7.86, 7.85, 8.36], [-6.12, -2.07, 9.47], [-8.36, 5.94, 11.37], [-5.65, 7.93, 12.38], [-8.34, -1.98, 13.41], [-6.11, 5.95, 15.22], [-7.88, 7.93, 16.25], [-6.11, -1.98, 17.27], [-8.34, 5.95, 19.09], [-5.65, 7.93, 20.12], [-8.34, -1.98, 21.14], [-6.11, 5.95, 22.96], [-7.88, 7.93, 23.98], [-6.11, -1.88, 25.12], [-8.37, 5.88, 26.53], [-5.85, 7.23, 28.54], [-7.98, -1.82, 28.68], [-1.72, -0.11, 7.45], [-3.4, 1.9, 8.36], [-1.65, 3.88, 9.47], [-3.89, -0.01, 11.37], [-1.18, 1.98, 12.38], [-3.87, 3.97, 13.41], [-1.64, -0.0, 15.22], [-3.42, 1.98, 16.25], [-1.64, 3.97, 17.27], [-3.87, -0.0, 19.09], [-1.18, 1.98, 20.12], [-3.87, 3.97, 21.14], [-1.64, -0.0, 22.96], [-3.42, 1.98, 23.98], [-1.64, 3.99, 25.09], [-4.08, 0.15, 26.55], [-1.48, 1.54, 28.02], [-2.8, 4.42, 29.15], [-1.72, 5.84, 7.45], [-3.4, 7.85, 8.36], [-1.65, 9.83, 9.47], [-3.89, 5.94, 11.37], [-1.18, 7.93, 12.38], [-3.87, 9.92, 13.41], [-1.64, 5.95, 15.22], [-3.42, 7.93, 16.25], [-1.64, 9.92, 17.27], [-3.87, 5.95, 19.09], [-1.18, 7.93, 20.12], [-3.87, 9.92, 21.14], [-1.64, 5.95, 22.96], [-3.42, 7.93, 23.98], [-1.62, 9.91, 25.06], [-4.02, 5.83, 26.85], [-1.55, 7.93, 28.17], [-4.15, -1.59, 28.86], [-10.65, 5.84, 7.45], [-12.33, -4.05, 8.36], [-10.58, -2.07, 9.47], [-12.83, 5.94, 11.37], [-10.12, -3.97, 12.38], [-12.81, -1.98, 13.41], [-10.57, 5.95, 15.22], [-12.35, -3.97, 16.25], [-10.57, -1.98, 17.27], [-12.81, 5.95, 19.09], [-10.12, -3.97, 20.12], [-12.81, -1.98, 21.14], [-10.57, 5.95, 22.96], [-12.35, -3.97, 23.98], [-10.62, -1.93, 25.06], [-12.93, 6.0, 26.75], [-9.92, -4.11, 27.92], [-12.49, -1.99, 28.63], [-10.65, -0.11, 7.45], [-12.33, 1.9, 8.36], [-10.58, 3.88, 9.47], [-12.83, -0.01, 11.37], [-10.12, 1.98, 12.38], [-12.81, 3.97, 13.41], [-10.57, 0.0, 15.22], [-12.35, 1.98, 16.25], [-10.57, 3.97, 17.27], [-12.81, 0.0, 19.09], [-10.12, 1.98, 20.12], [-12.81, 3.97, 21.14], [-10.57, -0.0, 22.96], [-12.35, 1.98, 23.98], [-10.56, 3.97, 25.06], [-13.07, 0.24, 26.95], [-10.43, 1.92, 28.02], [-11.93, 4.75, 29.23], [-2.7, 7.79, 42.95], [-1.76, 10.46, 41.91], [-13.08, 4.06, 41.74], [-3.53, 9.15, 41.69], [-12.95, 6.15, 41.48], [-2.4, 8.0, 40.28], [-0.1, 9.7, 39.66], [-12.54, -5.46, 38.58], [-2.81, 7.71, 38.28], [-0.89, 11.1, 38.29], [-2.64, 9.82, 38.01], [-13.16, 3.99, 36.92], [-3.22, 7.4, 36.24], [-2.28, 10.08, 35.19], [-0.2, 9.63, 34.9], [-4.04, 8.79, 34.88], [-0.05, 11.73, 34.54], [-2.95, 7.59, 33.53], [-0.68, 9.27, 32.89], [-13.22, 5.98, 31.52], [-11.11, 5.52, 31.45], [-1.55, 10.62, 31.54], [-3.3, 9.31, 31.31], [-0.57, 9.34, 30.17], [-4.61, -1.56, 42.95], [-3.67, 1.11, 41.91], [-1.6, 0.66, 41.74], [-5.45, -0.2, 41.69], [-1.47, 2.75, 41.48], [-4.32, -1.35, 40.28], [-2.01, 0.35, 39.66], [-1.06, 3.04, 38.58], [-4.72, -1.64, 38.28], [-2.8, 1.75, 38.29], [-4.56, 0.47, 38.01], [-1.68, 0.59, 36.92], [-5.14, -1.95, 36.24], [-4.19, 0.72, 35.21], [-2.13, 0.28, 34.88], [-5.96, -0.57, 34.88], [-1.96, 2.38, 34.57], [-4.89, -1.75, 33.51], [-2.62, -0.05, 32.85], [-1.72, 2.57, 31.57], [-13.09, -3.83, 31.52], [-3.49, 1.25, 31.42], [-5.26, -0.06, 31.12], [-2.39, 0.04, 30.12], [-0.78, 5.24, 42.95], [-13.24, 1.96, 41.91], [-11.17, 1.51, 41.74], [-1.62, 6.6, 41.69], [-11.04, 3.6, 41.48], [-0.49, 5.45, 40.28], [-11.58, 1.2, 39.66], [-10.63, 3.89, 38.58], [-0.89, 5.16, 38.28], [-12.38, 2.6, 38.29], [-0.73, 7.27, 38.01], [-11.25, 1.44, 36.92], [-1.31, 4.85, 36.24], [-0.37, 7.52, 35.22], [-11.7, 1.12, 34.89], [-2.12, 6.22, 34.89], [-11.53, 3.22, 34.6], [-1.07, 5.04, 33.5], [-12.22, 0.75, 32.88], [-11.27, 3.38, 31.71], [-9.24, 2.91, 31.58], [-13.06, 2.09, 31.51], [-1.44, 6.78, 31.18], [-11.89, 0.96, 30.17], [-6.53, 0.99, 42.95], [-5.59, 3.66, 41.91], [-3.51, 3.21, 41.74], [-7.36, 2.35, 41.69], [-3.38, 5.3, 41.48], [-6.23, 1.2, 40.28], [-3.92, 2.9, 39.66], [-2.97, 5.59, 38.58], [-6.64, 0.91, 38.28], [-4.72, 4.3, 38.29], [-6.47, 3.02, 38.01], [-3.59, 3.14, 36.92], [-7.05, 0.6, 36.24], [-6.09, 3.26, 35.2], [-4.03, 2.82, 34.88], [-7.85, 1.97, 34.88], [-3.88, 4.93, 34.55], [-6.78, 0.78, 33.49], [-4.5, 2.43, 32.85], [-3.66, 5.15, 31.62], [-1.56, 4.68, 31.49], [-5.43, 3.77, 31.56], [-7.18, 2.5, 31.2], [-4.46, 2.59, 30.12], [-8.44, 3.54, 42.95], [-7.5, 6.21, 41.91], [-5.43, 5.76, 41.74], [-9.27, 4.9, 41.69], [-5.3, 7.85, 41.48], [-8.14, 3.75, 40.28], [-5.84, 5.45, 39.66], [-4.88, 8.14, 38.58], [-8.55, 3.46, 38.28], [-6.63, 6.85, 38.29], [-8.39, 5.57, 38.01], [-5.51, 5.69, 36.92], [-8.96, 3.15, 36.24], [-8.01, 5.83, 35.22], [-5.94, 5.38, 34.9], [-9.77, 4.54, 34.89], [-5.79, 7.49, 34.54], [-8.66, 3.37, 33.54], [-6.42, 5.03, 32.9], [-5.54, 7.69, 31.42], [-3.49, 7.24, 31.54], [-7.31, 6.35, 31.53], [-9.06, 5.02, 31.24], [-6.25, 5.15, 30.19], [-10.35, 6.09, 42.95], [-9.41, -3.14, 41.91], [-7.34, 8.31, 41.74], [-11.19, -4.45, 41.69], [-7.21, -1.5, 41.48], [-10.06, 6.3, 40.28], [-7.75, 8.0, 39.66], [-6.8, -1.21, 38.58], [-10.46, 6.01, 38.28], [-8.55, -2.5, 38.29], [-10.3, -3.78, 38.01], [-7.42, 8.24, 36.92], [-10.88, 5.7, 36.24], [-9.93, -3.54, 35.2], [-7.86, 7.93, 34.89], [-11.69, -4.83, 34.87], [-7.71, -1.87, 34.54], [-10.63, 5.86, 33.5], [-8.34, 7.57, 32.88], [-7.49, -1.68, 31.48], [-5.42, -2.13, 31.52], [-9.27, -3.01, 31.56], [-11.02, -4.28, 31.29], [-8.32, 7.62, 30.18], [-12.27, -3.26, 42.95], [-11.33, -0.59, 41.91], [-9.26, -1.04, 41.74], [-13.1, -1.9, 41.69], [-9.13, 1.05, 41.48], [-11.97, -3.05, 40.28], [-9.67, -1.35, 39.66], [-8.71, 1.34, 38.58], [-12.38, -3.34, 38.28], [-10.46, 0.05, 38.29], [-12.21, -1.23, 38.01], [-9.34, -1.11, 36.92], [-12.79, -3.65, 36.24], [-11.85, -0.98, 35.21], [-9.78, -1.43, 34.9], [-0.21, 3.68, 34.88], [-9.62, 0.68, 34.58], [-12.54, -3.45, 33.52], [-10.26, -1.76, 32.9], [-9.33, 0.84, 31.66], [-7.28, 0.42, 31.46], [-11.11, -0.4, 31.54], [-12.91, -1.72, 31.24], [-10.21, -1.69, 30.17]], "relaxed_positions_A": [[-6.18, -0.11, 7.45], [-7.86, 1.9, 8.36], [-6.12, 3.88, 9.47], [-8.36, -0.01, 11.37], [-5.65, 1.98, 12.38], [-8.34, 3.97, 13.41], [-6.11, 0.0, 15.22], [-7.88, 1.98, 16.25], [-6.11, 3.97, 17.27], [-8.34, 0.0, 19.09], [-5.65, 1.98, 20.12], [-8.34, 3.97, 21.14], [-6.11, 0.0, 22.96], [-7.88, 1.98, 23.98], [-6.03, 3.95, 25.1], [-8.65, 0.16, 26.69], [-5.8, 2.01, 27.88], [-8.23, 3.91, 28.79], [-6.18, 5.84, 7.45], [-7.86, 7.85, 8.36], [-6.12, -2.07, 9.47], [-8.36, 5.94, 11.37], [-5.65, 7.93, 12.38], [-8.34, -1.98, 13.41], [-6.11, 5.95, 15.22], [-7.88, 7.93, 16.25], [-6.11, -1.98, 17.27], [-8.34, 5.95, 19.09], [-5.65, 7.93, 20.12], [-8.34, -1.98, 21.14], [-6.11, 5.95, 22.96], [-7.88, 7.93, 23.98], [-6.12, -1.9, 25.07], [-8.32, 5.88, 26.52], [-5.81, 7.21, 28.7], [-7.99, -1.88, 28.7], [-1.72, -0.11, 7.45], [-3.4, 1.9, 8.36], [-1.65, 3.88, 9.47], [-3.89, -0.01, 11.37], [-1.18, 1.98, 12.38], [-3.87, 3.97, 13.41], [-1.64, 0.0, 15.22], [-3.42, 1.98, 16.25], [-1.64, 3.97, 17.27], [-3.87, 0.0, 19.09], [-1.18, 1.98, 20.12], [-3.87, 3.97, 21.14], [-1.64, 0.0, 22.96], [-3.42, 1.98, 23.98], [-1.66, 4.03, 25.08], [-4.06, 0.19, 26.57], [-1.48, 1.49, 27.96], [-2.77, 4.33, 29.08], [-1.72, 5.84, 7.45], [-3.4, 7.85, 8.36], [-1.65, 9.83, 9.47], [-3.89, 5.94, 11.37], [-1.18, 7.93, 12.38], [-3.87, 9.92, 13.41], [-1.64, 5.95, 15.22], [-3.42, 7.93, 16.25], [-1.64, 9.92, 17.27], [-3.87, 5.95, 19.09], [-1.18, 7.93, 20.12], [-3.87, 9.92, 21.14], [-1.64, 5.95, 22.96], [-3.42, 7.93, 23.98], [-1.62, 9.91, 25.03], [-4.06, 5.8, 26.94], [-1.41, 7.82, 28.2], [-4.18, -1.5, 28.91], [-10.65, 5.84, 7.45], [-12.33, -4.05, 8.36], [-10.58, -2.07, 9.47], [-12.83, 5.94, 11.37], [-10.12, -3.97, 12.38], [-12.81, -1.98, 13.41], [-10.57, 5.95, 15.22], [-12.35, -3.97, 16.25], [-10.57, -1.98, 17.27], [-12.81, 5.95, 19.09], [-10.12, -3.97, 20.12], [-12.81, -1.98, 21.14], [-10.57, 5.95, 22.96], [-12.35, -3.97, 23.98], [-10.6, -1.93, 25.05], [-12.86, 5.99, 26.78], [-9.88, -4.11, 27.86], [-12.43, -1.95, 28.63], [-10.65, -0.11, 7.45], [-12.33, 1.9, 8.36], [-10.58, 3.88, 9.47], [-12.83, -0.01, 11.37], [-10.12, 1.98, 12.38], [-12.81, 3.97, 13.41], [-10.57, 0.0, 15.22], [-12.35, 1.98, 16.25], [-10.57, 3.97, 17.27], [-12.81, 0.0, 19.09], [-10.12, 1.98, 20.12], [-12.81, 3.97, 21.14], [-10.57, 0.0, 22.96], [-12.35, 1.98, 23.98], [-10.55, 3.98, 25.06], [-13.03, 0.22, 26.81], [-10.43, 1.87, 27.97], [-11.89, 4.72, 29.23], [-2.7, 7.77, 42.98], [-1.76, 10.44, 41.94], [-13.08, 4.05, 41.77], [-3.53, 9.13, 41.72], [-12.96, 6.13, 41.5], [-2.4, 7.99, 40.31], [-0.1, 9.69, 39.68], [-12.54, -5.48, 38.61], [-2.81, 7.69, 38.3], [-0.89, 11.08, 38.31], [-2.64, 9.8, 38.03], [-13.17, 3.97, 36.95], [-3.22, 7.38, 36.27], [-2.29, 10.05, 35.2], [-0.2, 9.61, 34.94], [-4.05, 8.76, 34.9], [-0.04, 11.71, 34.58], [-2.99, 7.54, 33.53], [-0.66, 9.27, 32.93], [-13.21, 5.98, 31.47], [-11.11, 5.52, 31.45], [-1.53, 10.61, 31.58], [-3.26, 9.31, 31.33], [-0.53, 9.33, 30.2], [-4.61, -1.58, 42.98], [-3.67, 1.09, 41.94], [-1.6, 0.65, 41.77], [-5.45, -0.22, 41.72], [-1.47, 2.73, 41.5], [-4.32, -1.36, 40.31], [-2.01, 0.33, 39.68], [-1.06, 3.02, 38.61], [-4.72, -1.66, 38.3], [-2.81, 1.73, 38.31], [-4.56, 0.45, 38.03], [-1.68, 0.57, 36.95], [-5.14, -1.97, 36.27], [-4.2, 0.69, 35.23], [-2.12, 0.26, 34.92], [-5.96, -0.59, 34.91], [-1.96, 2.38, 34.65], [-4.9, -1.77, 33.52], [-2.55, -0.04, 32.89], [-1.73, 2.56, 31.65], [-13.09, -3.84, 31.52], [-3.48, 1.24, 31.5], [-5.24, -0.05, 31.13], [-2.39, 0.06, 30.14], [-0.78, 5.22, 42.98], [-13.24, 1.94, 41.94], [-11.17, 1.5, 41.77], [-1.62, 6.58, 41.72], [-11.04, 3.58, 41.5], [-0.49, 5.44, 40.31], [-11.58, 1.18, 39.68], [-10.63, 3.87, 38.61], [-0.89, 5.14, 38.3], [-12.38, 2.58, 38.31], [-0.73, 7.25, 38.03], [-11.25, 1.42, 36.95], [-1.31, 4.83, 36.27], [-0.39, 7.5, 35.24], [-11.7, 1.1, 34.94], [-2.14, 6.2, 34.92], [-11.52, 3.21, 34.65], [-1.08, 5.01, 33.53], [-12.19, 0.75, 32.94], [-11.26, 3.37, 31.79], [-9.24, 2.9, 31.58], [-13.04, 2.06, 31.57], [-1.4, 6.77, 31.18], [-11.93, 0.9, 30.19], [-6.53, 0.97, 42.98], [-5.59, 3.64, 41.94], [-3.51, 3.2, 41.77], [-7.36, 2.33, 41.72], [-3.38, 5.28, 41.5], [-6.23, 1.19, 40.31], [-3.93, 2.88, 39.68], [-2.97, 5.57, 38.61], [-6.64, 0.89, 38.3], [-4.72, 4.28, 38.31], [-6.47, 3.0, 38.03], [-3.59, 3.12, 36.95], [-7.05, 0.58, 36.27], [-6.11, 3.24, 35.22], [-4.04, 2.8, 34.92], [-7.86, 1.95, 34.9], [-3.87, 4.9, 34.57], [-6.8, 0.74, 33.51], [-4.5, 2.42, 32.89], [-3.63, 5.13, 31.54], [-1.54, 4.67, 31.52], [-5.42, 3.76, 31.62], [-7.16, 2.48, 31.23], [-4.43, 2.6, 30.14], [-8.44, 3.52, 42.98], [-7.5, 6.19, 41.94], [-5.43, 5.75, 41.77], [-9.28, 4.88, 41.72], [-5.3, 7.83, 41.5], [-8.15, 3.74, 40.31], [-5.84, 5.44, 39.68], [-4.89, 8.12, 38.61], [-8.55, 3.44, 38.3], [-6.63, 6.83, 38.31], [-8.39, 5.55, 38.03], [-5.51, 5.67, 36.95], [-8.97, 3.13, 36.27], [-8.02, 5.81, 35.23], [-5.94, 5.37, 34.94], [-9.77, 4.52, 34.91], [-5.78, 7.48, 34.58], [-8.69, 3.34, 33.55], [-6.39, 5.04, 32.93], [-5.51, 7.66, 31.49], [-3.46, 7.23, 31.52], [-7.34, 6.32, 31.58], [-9.07, 5.01, 31.26], [-6.29, 5.09, 30.22], [-10.36, 6.07, 42.98], [-9.42, -3.16, 41.94], [-7.34, 8.3, 41.77], [-11.19, -4.47, 41.72], [-7.21, -1.52, 41.5], [-10.06, 6.29, 40.31], [-7.75, 7.99, 39.68], [-6.8, -1.23, 38.61], [-10.47, 5.99, 38.3], [-8.55, -2.52, 38.31], [-10.3, -3.8, 38.03], [-7.42, 8.22, 36.95], [-10.88, 5.68, 36.27], [-9.94, -3.56, 35.21], [-7.85, 7.92, 34.92], [-11.7, -4.85, 34.9], [-7.7, -1.88, 34.58], [-10.68, 5.82, 33.52], [-8.3, 7.59, 32.9], [-7.46, -1.69, 31.54], [-5.4, -2.15, 31.54], [-9.26, -3.01, 31.59], [-11.0, -4.27, 31.35], [-8.34, 7.6, 30.18], [-12.27, -3.28, 42.98], [-11.33, -0.61, 41.94], [-9.26, -1.05, 41.77], [-13.1, -1.92, 41.72], [-9.13, 1.03, 41.5], [-11.97, -3.06, 40.31], [-9.67, -1.37, 39.68], [-8.71, 1.32, 38.61], [-12.38, -3.36, 38.3], [-10.46, 0.03, 38.31], [-12.22, -1.25, 38.03], [-9.34, -1.13, 36.95], [-12.79, -3.67, 36.27], [-11.86, -1.01, 35.24], [-9.77, -1.44, 34.94], [-0.21, 3.67, 34.91], [-9.61, 0.67, 34.62], [-12.59, -3.49, 33.54], [-10.25, -1.77, 32.93], [-9.33, 0.83, 31.73], [-7.29, 0.4, 31.49], [-11.12, -0.41, 31.59], [-12.91, -1.73, 31.26], [-10.2, -1.69, 30.2]], "largest_force_eV_per_A": 0.028}, "notes_on_the_results": {"warnings": ["The joined cell has rearranged, moving an atom of Te in Te by 1.2 Å, and another search could end elsewhere."]}, "run_times": ["structure search with the learned potential PET-MAD and D3 (276 atoms): 426 s on 16 vCPUs (AMD EPYC).", "r²SCAN+rVV10 potentials and edges of a bulk crystal in our DFT code (3 atoms): 4 s on 16 vCPUs (AMD EPYC).", "HSE06 band edges of a bulk crystal in our DFT code (3 atoms): 7 s on 16 vCPUs (AMD EPYC).", "r²SCAN+rVV10 relaxation of a slab in our DFT code (276 atoms): 1,094 s on 60 vCPUs (Intel Xeon).", "r²SCAN+rVV10 single point of a slab in our DFT code (276 atoms): 384 s on 60 vCPUs (AMD EPYC).", "r²SCAN+rVV10 relaxation of a slab in our DFT code, 2 runs (108 to 168 atoms): 137 to 212 s each on 16 vCPUs (AMD EPYC, Intel Xeon).", "r²SCAN+rVV10 single point of a slab in our DFT code, 2 runs (108 to 168 atoms): 152 to 320 s each on 16 vCPUs (AMD EPYC, Intel Xeon).", "r²SCAN+rVV10 relaxation of a slab in our DFT code, with no result as it stopped with an error, 2 runs: 436 to 1,044 s each on 16 vCPUs (AMD EPYC, Intel Xeon)."]}